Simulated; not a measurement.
{"formula": "Ba2Mn3Bi2O2", "space_group": "I4/mmm", "property": "Bader charges", "method": {"name": "r²SCAN, with Bader's analysis of the density", "program": "our DFT code", "known_error": "In our tests on over 100 crystals, our DFT code's and VASP's mean charges of an element differed by 0.01 e in the median, and by about 0.3 e at most, in perchlorates, where our DFT code's match a calculation with all the electrons."}, "notes": ["Sites are numbered by element in the order of the structure's list, and are given only where an element's atoms differ by 0.05 e or more.", "A Bader charge is not an oxidation state: in a salt it's usually smaller, and in an alloy it also counts how the atoms share the space.", "Our own script averages the atoms' charges, and gives any maximum of the density on a bond between two like atoms of a non-metal or metalloid to those atoms.", "Electrons between the atoms, as in an electride, count as an atom's unless the density has a maximum there.", "The values leave out spin–orbit coupling.", "The remaining notes are on the crystal's structure and ground state.", "r²SCAN can give a metal moments that are too large, or that the real one lacks, and can choose the wrong order.", "r²SCAN's large moments on Mn made several metals' volumes over 5% too large in our tests."], "caution": "The crystal's structure or ground state is in some doubt; see the notes after the results.", "structure": {"cell": {"a": 4.379, "c": 21.411}, "sites": [["Ba", "4e", 0, 0, 0.42], ["Mn", "2a", 0, 0, 0], ["Mn", "4d", 0, 0.5, 0.25], ["Bi", "4e", 0, 0, 0.1678], ["O", "4c", 0, 0.5, 0]], "relaxed_in": "r²SCAN", "starting_structure": "a guess, made by putting other elements into a known structure and scaling its cell"}, "values": {"mean_charges_e": {"Ba": 1.42, "Mn": 0.84, "Bi": -1.25, "O": -1.44}, "charges_of_unlike_sites_e": {"Mn1": 1.31, "Mn2": 0.6}, "mean_basin_volumes_Å3": {"Ba": 25.0, "Mn": 15.5, "Bi": 39.4, "O": 15.0}}, "ground_state": {"method": "r²SCAN", "program": "our DFT code", "energy_above_hull_meV_per_atom": 34, "magnetic_order": "antiferromagnetic"}, "notes_on_the_results": {"notes": ["The remaining notes are on the crystal's structure and ground state.", "The ground state's bands, in r²SCAN, touch or overlap only slightly, and that functional can close a real gap."]}, "run_times": {"this_property": ["Our DFT code, r²SCAN single point with Bader charges (18 atoms, 252 k-points, spin-polarised): 39 s on 16 vCPUs (AMD EPYC)."]}}